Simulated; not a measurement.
{"formula": "CeEu2Si4", "space_group": "Immm", "property": "plasma frequency and Fermi velocity", "method": {"name": "r²SCAN", "program": "The DFT code and BoltzTraP2 26.3.1", "known_error": "In our tests on 28 metals, its plasma frequencies missed the measured ones by 13% in the median and were mostly too high, most of all in the magnets Fe and FeSn, at 1.7 and 2.6 times the measured."}, "notes": ["BoltzTraP2 interpolated the bands from 2684 irreducible k-points. The sums over the Fermi surface are at 300 K, without spin–orbit coupling. The plasma frequency is Drude's, unscreened. All electrons are taken to have one mean free path λ, which isn't calculated. Correlations that make electrons heavier are left out.", "These are the figures of the magnetic order that is given, and can change much with that order.", "Where Ce's 4f states lie at the Fermi level, their correlation can make the real velocity and plasma frequency far lower.", "The remaining notes are on the crystal's structure and ground state.", "r²SCAN leaves the 4f electron of trivalent Ce at the Fermi level, which can make an insulator a metal. A partly filled 4f shell has several states in r²SCAN, and a calculation can end in one that is up to 0.1 eV per atom above the lowest. r²SCAN puts Eu's filled 4f levels too high, which narrows the gap of a compound of divalent Eu or closes it, and its volume can be 5% too small.", "r²SCAN can give a metal moments that are too large, or that the real one lacks, and can choose the wrong order."], "caution": "The crystal's structure or ground state is in some doubt; see the notes after the results.", "values": {"plasma_frequency_eV": 2.21, "rms_fermi_velocity_1e5_m_per_s": 2.54, "resistivity_times_mean_free_path_1e-16_ohm_m2": 28.9, "lowest_plasma_frequency_eV": 1.65, "highest_plasma_frequency_eV": 2.86, "resistivity_times_mean_free_path_along_best_axis_1e-16_ohm_m2": 18.0, "resistivity_times_mean_free_path_along_worst_axis_1e-16_ohm_m2": 46.6, "spin_polarisation_of_current_percent": 35}, "structure": {"cell": {"a": 3.933, "b": 4.453, "c": 18.182}, "sites": [["Ce", "2a", 0, 0, 0], ["Eu", "4j", 0.5, 0, 0.1851], ["Si", "4i", 0, 0, 0.4354], ["Si", "4j", 0.5, 0, 0.3617]], "relaxed_in": "r²SCAN", "starting_structure": "a guess, made by putting other elements into another crystal's structure, and relaxing or resizing it with learned potentials"}, "ground_state": {"method": "r²SCAN", "program": "dft", "energy_above_hull_meV_per_atom": 0, "magnetic_order": "ferrimagnetic"}, "notes_on_the_results": {"notes": ["The plasma frequency is 2.86 eV along a, 1.92 along c and 1.65 along b, with a root mean square of 2.21.", "The resistivity times λ is 18.0 × 10⁻¹⁶ Ω m² along a, 37.3 along c and 46.6 along b, with a harmonic mean of 28.9.", "The mean plasma frequency is 1.81 eV for the majority spin and 1.26 eV for the minority spin, which add in squares. In these sums the two spins have 0.40 and 0.25 states per eV and atom, with root-mean-square velocities of 2.66 and 2.33 × 10⁵ m/s. With one relaxation time, the current's spin polarisation is 35%, in favour of the majority spin.", "The remaining notes are on the crystal's structure and ground state.", "In its magnetic order, a distortion shifts atoms by up to 0.02 Å, which is averaged out in the structure that is given.", "The search for the ground state has two passes, and its times and messages cover both. That descent is used where it ends clearly lower. The competing phases had no such descent, so a magnetic one may have a lower state too, which would raise the crystal against it.", "The filling of the orbitals can lower the symmetry, and so split sites and k-points that would be equivalent. The space group, polarity and names of k-points here are those of the structure with any slight distortion averaged out. To within 0.01 Å, the relaxed atoms themselves have the space group C2/m."]}, "run_times": {"this_property": ["r²SCAN single point with band energies, 11 runs (7 atoms, 675 k-points, spin-polarised): from 93 s (bands at 138 k-points) to 4.8 min (bands at 526 k-points) on 4 vCPUs (Intel Xeon), summing to 32 min.", "BoltzTraP2, band interpolation and Boltzmann transport, 4 runs (7 atoms): from 7 s (20 bands, 138 irreducible k-points) to 1.8 min (21 bands, 2,684 irreducible k-points) on 4 vCPUs, summing to 2.3 min.", "Together these used 2.3 vCPU-hours."]}}